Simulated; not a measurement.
{"material": "Fm-3m ZrO₂(111) on R-3m SnSb₂Te₄(0001)", "family": "junctions of semiconductors and insulators", "design": {"substrate": "SnSb2Te4", "film": "ZrO2 Fm-3m", "fit": 1}, "method": "One abrupt interface between two stoichiometric slabs in vacuum, at 0 K, with the film strained to the substrate. Indices are on the axes of each space group's standard setting. Each crystal was relaxed beforehand in r²SCAN+rVV10 in VASP. The learned potential PET-MAD ranked its faces and endings, and with D3 chose the arrangement, and but for magnetic metals and some other magnets set the film's thinning and inner displacements and each slab's far face, which DFT holds as they are. r²SCAN+rVV10 in our DFT code (PAW, 480 eV, dipole correction) relaxed up to 6 Å on each side of the interface, and the same atoms of each slab alone, for up to three pairs of endings. The values are those of the pair with the highest work of separation less the cost of its two cuts, which is the potential's less what the bare slabs gain in DFT. Band edges are those of the unstrained bulk crystals in HSE06, plus any spin–orbit shift from r²SCAN in VASP, lined up by the atoms' potentials in each slab's middle, and followed to the interface along any field there.", "check_against_measurements": {"summary": "The valence offsets were compared with published measurements on 103 pairs, whatever face was measured, and the conduction offsets on 40, many of them derived from measured gaps. They were 0.91 and 0.93 eV off (root mean square). Half of the valence offsets were within 0.38 eV, but 19 missed by over 1 eV, and the worst by 3.9 eV. Sorted afterwards, those with a face that is said to be made neutral by a partly filled plane, or with a warning of a field, did no better than predicting no change, and those with a gap of over 6 eV were about 1.2 eV off. The work and the dipole are unchecked. About a fifth of the library was added after this comparison: most of its magnets, ordered alloys and semimetals, every crystal of over 24 atoms, and those with Pr, Nd or a noble gas.", "properties": {"valence offset": {"bar": "missed, with a mean error in a change of 0.92 eV, against a bar of 0.35 and 1.76 for predicting no change", "least_change_taken_as_resolved": "0.95 eV"}, "conduction offset": {"bar": "missed, with a mean error in a change of 0.70 eV, against a bar of 0.35 and 1.42 for predicting no change", "least_change_taken_as_resolved": "0.95 eV"}}}, "known_limit": "Our DFT code often warns that a k-mesh, which is shifted off Γ, lacks the crystal's symmetry. For 107 bulk crystals with that warning, the HSE06 gaps were within 0.1 eV of VASP's. Its effect on the slabs is untested.", "warnings": ["Spin–orbit coupling may close or invert SnSb₂Te₄'s gap, which these edges don't allow for, so they may be out by a few tenths of an eV.", "Nothing tests how far the two crystals would react in time, or whether this interface could be grown. Other faces, endings or oxygen contents can give very different values."], "substrate": {"formula": "SnSb2Te4", "space_group": "R-3m", "lattice_lengths_A": [4.333, 4.333, 42.31], "face": "(0001)", "cells_in_the_ending": 1, "outer_planes_before_relaxing": "Te, Sb at 1.7 Å", "on_the_relaxed_bare_face": "each element's outermost atom lies at a depth of 0.0 Å for Te, 1.7 Å for Sb and 5.5 Å for Sn", "hse06_gap_eV": 0.22, "r2scan_rvv10_gap_without_spin_orbit_coupling_eV": 0.43, "spin_orbit_coupling_included": true, "bare_ionisation_energy_eV": 4.77, "bare_electron_affinity_eV": 4.56}, "film": {"formula": "ZrO2", "space_group": "Fm-3m", "lattice_lengths_A": [5.081, 5.081, 5.081], "face": "(111)", "cells_in_the_ending": 1, "outer_planes_before_relaxing": "O, Zr at 0.7 Å, O at 1.5 Å, O at 2.9 Å", "on_the_relaxed_bare_face": "each element's outermost atom lies at a depth of 0.0 Å for O and 0.9 Å for Zr", "note": "The lattice lengths are the unstrained crystal's, and the bare levels the strained film's.", "hse06_gap_eV": 5.0, "r2scan_rvv10_gap_without_spin_orbit_coupling_eV": 3.89, "spin_orbit_coupling_included": true, "bare_ionisation_energy_eV": 7.63, "bare_electron_affinity_eV": 2.64}, "fit": "4 cells of ZrO₂(111) on 3 of SnSb₂Te₄(0001), with [1-10] along [10-10], in 48.8 Å² and 126 atoms; the film is strained by +4.5% and +4.5% in the plane and −4.3% along its normal", "values": {"valence_offset_eV": -2.6, "conduction_offset_eV": 2.18, "work_of_separation_J_per_m2": 0.4, "shortest_distance_across_A": 2.9, "interface_dipole_eV": 0.26, "alignment": "straddling (type I), with the lower conduction edge in SnSb₂Te₄ and the higher valence edge in SnSb₂Te₄"}, "standard_errors": {}, "definitions": {"valence_offset_eV": "The film's valence edge less the substrate's.", "conduction_offset_eV": "The film's conduction edge less the substrate's.", "work_of_separation_J_per_m2": "The energy to part the interface into two relaxed slabs, with the film still strained.", "shortest_distance_across_A": "The shortest distance between an atom of the substrate and one of the film.", "interface_dipole_eV": "How far joining raises the film's levels against the substrate's, from where a common vacuum level puts them."}, "search": ["the learned potential PET-MAD, with D3's dispersion, relaxed 32 placings, and has a work of separation of 0.43 J/m² for this one", "SnSb₂Te₄ ends, before relaxing and in one cell of its face, in Te, Sb at 1.7 Å", "ZrO₂ ends, before relaxing and in one cell of its face, in O, Zr at 0.7 Å, O at 1.5 Å, O at 2.9 Å"], "other_endings": [], "bonding": "shortest distance across 2.90 Å (O–Te, the film's atom first); contacts within 1.17 times their covalent radii and 0.7 Å of both atoms' shortest: Zr–Te 6.2 per nm² at 3.33–3.57 Å", "structure": {"cell_A": [[0.0, 7.505, 0.0], [-6.499, -3.752, 0.0], [0.0, 0.0, 60.48]], "symbols": "Te Sb Te Sn Te Sb Te Te Sb Te Sn Te Sb Te Te Sb Te Sn Te Sb Te Te Sb Te Sn Te Sb Te Te Sb Te Sn Te Sb Te Te Sb Te Sn Te Sb Te O Zr O O Zr O O Zr O O Zr O O Zr O O Zr O O Zr O O Zr O O Zr O O Zr O O Zr O O Zr O O Zr O O Zr O O Zr O O Zr O O Zr O O Zr O O Zr O O Zr O O Zr O O Zr O O Zr O O Zr O O Zr O O Zr O O Zr O O Zr O", "substrate_atoms": 42, "positions_from_the_learned_potential_A": [[-2.16, 1.25, 7.33], [-4.33, 0.01, 8.99], [-4.33, 2.5, 10.97], [-2.17, 1.25, 12.85], [-4.33, 0.0, 14.73], [-4.33, 2.5, 16.7], [-2.17, 1.25, 18.36], [-4.33, 0.0, 21.44], [-4.33, 2.5, 23.09], [-2.17, 1.25, 25.07], [-4.33, -0.0, 26.95], [-4.26, 2.51, 28.84], [-2.14, 1.23, 30.76], [-2.14, 3.86, 32.33], [-4.33, -2.5, 7.33], [-6.5, -3.75, 8.99], [-0.0, 2.5, 10.97], [-4.33, 5.0, 12.85], [-6.5, 3.75, 14.73], [-0.0, 2.5, 16.7], [-4.33, 5.0, 18.36], [-6.5, 3.75, 21.44], [-6.5, -1.25, 23.09], [-4.33, 5.0, 25.07], [0.0, 0.0, 26.95], [-0.07, 2.45, 28.8], [-4.34, -2.49, 30.81], [-4.47, -0.01, 32.51], [-6.5, 1.25, 7.33], [-2.16, 3.76, 8.99], [-2.17, -1.25, 10.97], [-6.5, 1.25, 12.85], [-2.17, 3.75, 14.73], [-2.17, 6.25, 16.7], [-0.0, 5.0, 18.36], [-2.17, 3.75, 21.44], [-2.17, 6.25, 23.09], [-0.0, 5.0, 25.07], [-2.17, 3.75, 26.95], [-2.19, -1.21, 28.8], [-6.44, 1.27, 30.82], [-6.39, 3.65, 32.47], [-1.15, -0.65, 53.15], [-2.24, 4.97, 52.46], [-0.07, 4.98, 51.79], [-2.23, 4.98, 50.38], [-0.08, 4.98, 49.7], [-1.15, -0.65, 49.04], [-0.06, 4.98, 47.56], [-1.15, -0.65, 46.89], [-2.23, 4.98, 46.23], [-1.15, -0.65, 44.75], [-2.23, 4.98, 44.09], [-0.06, 4.98, 43.42], [-2.23, 4.98, 41.95], [-0.06, 4.98, 41.28], [-1.15, -0.65, 40.61], [-0.21, 4.98, 39.05], [-1.25, -0.67, 38.47], [-2.44, 5.35, 37.44], [-0.7, -0.08, 36.53], [-2.37, 4.9, 35.5], [-0.26, 5.05, 35.12], [-1.15, 3.1, 53.15], [-2.24, 1.22, 52.46], [-0.07, 1.22, 51.79], [-2.23, 1.22, 50.38], [-0.08, 1.23, 49.7], [-1.15, 3.1, 49.04], [-0.06, 1.22, 47.56], [-1.15, 3.1, 46.89], [-2.23, 1.22, 46.23], [-1.15, 3.1, 44.75], [-2.23, 1.23, 44.09], [-0.06, 1.22, 43.42], [-2.23, 1.22, 41.95], [-0.06, 1.23, 41.28], [-1.15, 3.1, 40.61], [-0.1, 1.15, 39.1], [-1.14, 2.92, 38.57], [-2.43, 1.23, 37.84], [-1.25, 3.16, 36.55], [-2.2, 1.15, 35.66], [-0.58, 1.85, 34.55], [-4.4, -2.53, 53.15], [-5.49, 3.09, 52.46], [-3.32, 3.1, 51.79], [-5.48, 3.1, 50.38], [-3.33, 3.1, 49.7], [-4.4, -2.53, 49.04], [-3.31, 3.1, 47.56], [-4.4, -2.53, 46.89], [-5.48, 3.1, 46.23], [-4.4, -2.53, 44.75], [-5.48, 3.1, 44.09], [-3.31, 3.1, 43.42], [-5.48, 3.1, 41.95], [-3.31, 3.1, 41.28], [-4.4, -2.53, 40.61], [-3.09, 3.41, 39.17], [-4.35, 4.93, 38.4], [-5.12, 2.94, 37.81], [-4.71, -2.49, 36.12], [-5.37, 2.86, 35.78], [-3.39, 3.04, 35.05], [-4.4, 1.23, 53.15], [-5.49, -0.66, 52.46], [-3.32, -0.65, 51.79], [-5.48, -0.65, 50.38], [-3.33, -0.65, 49.7], [-4.4, 1.22, 49.04], [-3.31, -0.65, 47.56], [-4.4, 1.23, 46.89], [-5.48, -0.65, 46.23], [-4.4, 1.22, 44.75], [-5.48, -0.65, 44.09], [-3.31, -0.65, 43.42], [-5.48, -0.65, 41.95], [-3.31, -0.65, 41.28], [-4.4, 1.22, 40.61], [-3.31, -0.71, 39.18], [-4.47, 1.01, 38.42], [-5.51, -0.7, 37.85], [-4.45, 0.97, 36.21], [-5.9, -0.69, 35.69], [-2.68, -0.7, 34.86]], "relaxed_positions_A": [[-2.16, 1.25, 7.33], [-4.33, 0.01, 8.99], [-4.33, 2.5, 10.97], [-2.17, 1.25, 12.85], [-4.33, 0.0, 14.73], [-4.33, 2.5, 16.7], [-2.17, 1.25, 18.36], [-4.33, 0.0, 21.44], [-4.33, 2.5, 23.09], [-2.17, 1.25, 25.07], [-4.33, 0.0, 26.95], [-4.27, 2.51, 28.85], [-2.14, 1.25, 30.72], [-2.12, 3.84, 32.38], [-4.33, -2.5, 7.33], [-6.5, -3.75, 8.99], [-0.0, 2.5, 10.97], [-4.33, 5.0, 12.85], [-6.5, 3.75, 14.73], [0.0, 2.5, 16.7], [-4.33, 5.0, 18.36], [-6.5, 3.75, 21.44], [-6.5, -1.25, 23.09], [-4.33, 5.0, 25.07], [0.0, 0.0, 26.95], [-0.05, 2.46, 28.82], [-4.33, -2.49, 30.87], [-4.45, 0.0, 32.52], [-6.5, 1.25, 7.33], [-2.16, 3.76, 8.99], [-2.17, -1.25, 10.97], [-6.5, 1.25, 12.85], [-2.17, 3.75, 14.73], [-2.17, 6.25, 16.7], [0.0, 5.0, 18.36], [-2.17, 3.75, 21.44], [-2.17, 6.25, 23.09], [0.0, 5.0, 25.07], [-2.17, 3.75, 26.95], [-2.19, -1.2, 28.82], [-6.44, 1.29, 30.86], [-6.42, 3.67, 32.52], [-1.15, -0.66, 53.18], [-2.24, 4.96, 52.48], [-0.07, 4.97, 51.81], [-2.23, 4.97, 50.41], [-0.08, 4.97, 49.73], [-1.15, -0.66, 49.07], [-0.07, 4.97, 47.58], [-1.15, -0.66, 46.92], [-2.23, 4.97, 46.25], [-1.15, -0.66, 44.78], [-2.23, 4.97, 44.11], [-0.07, 4.97, 43.44], [-2.23, 4.97, 41.97], [-0.07, 4.97, 41.3], [-1.15, -0.66, 40.64], [-0.21, 4.96, 39.09], [-1.24, -0.67, 38.49], [-2.42, 5.31, 37.49], [-0.71, -0.09, 36.56], [-2.37, 4.9, 35.53], [-0.26, 5.04, 35.16], [-1.15, 3.09, 53.18], [-2.24, 1.21, 52.48], [-0.07, 1.21, 51.81], [-2.23, 1.21, 50.41], [-0.08, 1.22, 49.73], [-1.15, 3.09, 49.07], [-0.07, 1.21, 47.58], [-1.15, 3.09, 46.92], [-2.23, 1.22, 46.25], [-1.15, 3.09, 44.78], [-2.23, 1.22, 44.11], [-0.07, 1.22, 43.44], [-2.23, 1.21, 41.97], [-0.07, 1.22, 41.3], [-1.15, 3.09, 40.64], [-0.1, 1.15, 39.13], [-1.14, 2.94, 38.59], [-2.42, 1.21, 37.87], [-1.24, 3.13, 36.57], [-2.2, 1.15, 35.69], [-0.57, 1.85, 34.58], [-4.4, -2.54, 53.18], [-5.49, 3.08, 52.48], [-3.32, 3.09, 51.81], [-5.48, 3.09, 50.41], [-3.33, 3.09, 49.73], [-4.4, -2.54, 49.07], [-3.32, 3.09, 47.58], [-4.4, -2.54, 46.92], [-5.48, 3.09, 46.25], [-4.4, -2.54, 44.78], [-5.48, 3.09, 44.11], [-3.32, 3.09, 43.44], [-5.48, 3.09, 41.97], [-3.32, 3.09, 41.3], [-4.4, -2.54, 40.64], [-3.12, 3.37, 39.2], [-4.35, 4.93, 38.42], [-5.16, 2.94, 37.85], [-4.71, -2.5, 36.17], [-5.37, 2.86, 35.81], [-3.38, 3.04, 35.11], [-4.4, 1.22, 53.18], [-5.49, -0.67, 52.48], [-3.32, -0.66, 51.81], [-5.48, -0.66, 50.41], [-3.33, -0.66, 49.73], [-4.4, 1.21, 49.07], [-3.32, -0.66, 47.58], [-4.4, 1.22, 46.92], [-5.48, -0.66, 46.25], [-4.4, 1.21, 44.78], [-5.48, -0.66, 44.11], [-3.32, -0.66, 43.44], [-5.48, -0.66, 41.97], [-3.32, -0.66, 41.3], [-4.4, 1.22, 40.64], [-3.31, -0.72, 39.21], [-4.46, 1.02, 38.44], [-5.5, -0.7, 37.88], [-4.46, 0.97, 36.25], [-5.89, -0.69, 35.72], [-2.71, -0.71, 34.92]], "largest_force_eV_per_A": 0.016}, "run_times": ["structure search with the learned potential PET-MAD and D3 (126 atoms): 483 s on 16 vCPUs (AMD EPYC).", "r²SCAN+rVV10 potentials and edges of a bulk crystal in our DFT code, 2 runs (3 to 7 atoms): 3 to 6 s each on 16 vCPUs (AMD EPYC).", "HSE06 band edges of a bulk crystal in our DFT code, 2 runs (3 to 7 atoms): 7 to 11 s each on 16 vCPUs (AMD EPYC, Intel Xeon).", "r²SCAN+rVV10 relaxation of a slab in our DFT code, 3 runs (42 to 126 atoms): 76 to 768 s each on 16 vCPUs (AMD EPYC).", "r²SCAN+rVV10 single point of a slab in our DFT code, 3 runs (42 to 126 atoms): 21 to 597 s each on 16 vCPUs (AMD EPYC, Intel Xeon)."]}